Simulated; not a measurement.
{"formula": "LaCu2GaSi", "space_group": "P4/nmm", "property": "orbital make-up of the electronic states", "method": {"name": "r²SCAN, with Löwdin's projections of the states", "program": "our DFT code", "known_error": "In our tests on 61 crystals, our DFT code and VASP agreed within 0.05 eV on a centre and 1 point on a share nine times in ten, but another choice of orbitals often changes a share by 10 to 60% of itself, and typically moves a centre by 0.1 eV, or by 0.3 for an early metal's d and 0.7 for a metal's p."}, "notes": ["Our DFT code projects the states on free atoms' orbitals, made orthogonal by Löwdin's method, and our own script averages over energy, so counts and shares are approximate.", "A shell's centre is the mean energy of the middle 80% of its filled states, over all its element's atoms, and its marks are the means around their 10% and 90% points. Its count includes its share of the bonds, so a formally empty shell has one too.", "Energies are from the Fermi level, and states are counted down to −12 eV, or −17 for La 5d, Ga 4s, Ga 4p and Si 3p. A shell may have gaps between its marks, so its centre is a mean and needn't be a level. Weight in a distant band can pull a mark far out, and the centre too.", "Densities of states are of both spins, and are converged to about 5%, except beside narrow peaks and in dips. Those at the Fermi level are averaged over about 0.1 eV, so beside a steep edge they take in its tail.", "The rest of the states lies in shells that aren't named, such as most elements' outer s, or in no orbital, as between the atoms. Most metals' empty p shells aren't projected on, so their neighbours' counts and shares take in part of that weight.", "The d shell of La is wide enough to take in part of the neighbours' states, so its weight in the filled states and at the Fermi level can be too high.", "The f shell of La is empty in the free atom, so its count is mixed in from other states, and its weight in the filled states and at the Fermi level depends much on the projection."], "values": {"filled_shells": {"La 5d": {"electrons_per_atom": 2.3, "centre_eV": -2.51, "lower_mark_eV": -7.3, "upper_mark_eV": -0.3}, "La 4f": {"electrons_per_atom": 0.2, "centre_eV": -1.91, "lower_mark_eV": -5.0, "upper_mark_eV": -0.2}, "Cu 3d": {"electrons_per_atom": 9.7, "centre_eV": -3.43, "lower_mark_eV": -4.2, "upper_mark_eV": -2.5}, "Ga 4s": {"electrons_per_atom": 1.2, "centre_eV": -6.29, "lower_mark_eV": -9.0, "upper_mark_eV": -2.0}, "Ga 4p": {"electrons_per_atom": 2.4, "centre_eV": -2.9, "lower_mark_eV": -8.2, "upper_mark_eV": -0.5}, "Si 3p": {"electrons_per_atom": 3.3, "centre_eV": -2.84, "lower_mark_eV": -5.7, "upper_mark_eV": -0.6}}, "states_at_the_fermi_level_per_eV_per_atom": 0.4, "mean_states_per_eV_per_atom_in_ranges_from_the_fermi_level": {"−1.5 to 0 eV": 0.57, "−0.3 to 0 eV": 0.42, "0 to 0.3 eV": 0.35, "0 to 1.5 eV": 0.27}, "shares_at_the_fermi_level_percent": {"La 5d": 33, "Ga 4p": 20, "Si 3p": 19, "Cu 3d": 13, "La 4f": 4, "Ga 4s": 2, "the rest": 9}, "states_at_the_fermi_level_per_eV_per_atom_of_its_element": {"La 5d": 0.67, "La 4f": 0.081, "Cu 3d": 0.13, "Ga 4s": 0.035, "Ga 4p": 0.4, "Si 3p": 0.37}}, "structure": {"origin_choice": 2, "cell": {"a": 4.18, "c": 10.073}, "sites": [["La", "2c", 0.25, 0.25, 0.2406], ["Cu", "2a", 0.75, 0.25, 0], ["Cu", "2c", 0.25, 0.25, 0.6377], ["Ga", "2b", 0.75, 0.25, 0.5], ["Si", "2c", 0.25, 0.25, 0.875]], "relaxed_in": "r²SCAN", "starting_structure": "a guess, made by putting other elements into another crystal's structure, and relaxing or resizing it with learned potentials"}, "ground_state": {"method": "r²SCAN", "program": "our DFT code", "energy_above_hull_meV_per_atom": 0, "magnetic_order": "none"}, "notes_on_the_results": {"notes": ["Within 1.5 eV of the Fermi level the density of states, per eV and atom and averaged over about 0.1 eV, is highest (0.88) at −0.80 eV. It stays above half of that from −2.12 to −0.23 eV, which reaches beyond those 1.5 eV. Within 1.5 eV of the Fermi level it is lowest (0.14) at +1.40 eV."]}, "run_times": {"this_property": ["Our DFT code, r²SCAN single point with density of states (10 atoms, 324 k-points, 1,792-point k-mesh for the density of states): 18 s on 16 vCPUs (AMD EPYC)."]}}